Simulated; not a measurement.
{"property": "the segregation of a surface solute to a step, and its effect on the step's energy", "crystal": "fcc Rh", "terrace": "(111)", "step": "the B step (close-packed, with a triangular microfacet)", "guest": "Mn", "series": ["Solutes at the B step (close-packed, with a triangular microfacet) on Rh(111), by the guest", "Mn as a solute at steps, by the surface and its step"], "method": "Plane-wave PAW DFT in VASP 6.6.1, in PBEsol, RPBE and LDA, with the datasets Mn_pv and Rh (made for PBE), a cutoff of 400 eV and 0.3 eV of first-order Methfessel–Paxton smearing, from which the energies are extrapolated to none. PBEsol relaxed the atoms, keeping their symmetry, until no force passed 0.016 eV/Å, with rough real-space projectors and 8 k-points in the whole zone. Each method's energy is a single point on that structure, stretched to the method's own bulk lattice, on 18 k-points in PBEsol and as dense a mesh in the others. The guest began with 8 μB (shared over all its dataset's valence electrons) in every run, with collinear spins, from a density without spin. The guest's moment is that within its PAW sphere. Rh is nearly magnetic, so the LDA takes the place of r²SCAN+rVV10, which in a test with Co in Rh gave the whole slab a spin-density wave. There is no spin–orbit, zero-point or thermal term. No reconstruction was tried, though some real faces and edges have one. The slab is a (332) vicinal face of 81 atoms, about 5 layers thick with its lowest 39 atoms held, whose terraces are 12.3 Å wide. It has one guest in each 8.0 Å along the steps. All sites share that cell and k-mesh, and the single points have a dipole correction.", "definitions": "The guest took the place of one Rh atom in the top layer: in the terrace's middle, in the step's edge, or in its foot, which is the lower terrace's first bare row. It was also added against the step, where the next row would begin, and in each sort of hollow in the terrace's middle. Those slabs have one more Rh atom, which is counted at the bulk metal's energy, as if it came from a kink. Deeper sites, kinks and pairs of guests weren't tried, and any of them may lie lower. The binding is the lowest energy in the terrace's middle less the lowest at the step, so a positive one means that the guest gathers at steps. The ratio of occupancies is the Boltzmann factor of that alone, for dilute guests in equilibrium. The change in the step's energy is for moving one guest from the terraces to each 8.0 Å of step. Distances are PBEsol's, with the edge and the terrace's plane taken at the unrelaxed sites, and neighbours' coordinates are along the step, across it towards the lower terrace, and up from the terrace. A change in the work function is from the clean slab's, is converged only to about 0.04 eV, and is left out where a run's density hadn't settled enough for that.", "known_errors": "This method missed our check against 30 observations of whether a guest gathers at steps, which asked it to beat always guessing steps. The sign of r²SCAN+rVV10's binding was right in 27 of the 29 that it was run on, and PBEsol's and RPBE's in 28 of 30, exactly as many as by that guess. Every wrong sign was that of a binding within about 0.06 eV of zero, and r²SCAN+rVV10's for Fe in Pt compared unlike magnetic states. The test is weak: only two of the observed guests stay on terraces, several were seen as rows and not as single atoms, and it doesn't test the binding's size. Those counts are for our usual k-mesh. On a denser one, r²SCAN+rVV10's binding of S on Cu(100) goes from just under zero to 0.02 eV, which makes that sign wrong too. The cell's size is the largest numerical error that we found. In PBEsol tests of guests on Cu, Mo and Ru, terraces about 1.5 times as wide moved the binding by 0.01 to 0.12 eV, which is 5 to 40% of those over 0.1 eV. From five to seven layers, that of Cu in Mo ranged from 0.30 to 0.35 eV. From five to eight, that of In in Cu fell from 0.13 to 0.09 eV, though on a denser k-mesh only from 0.11 to 0.10. Denser meshes moved four guests' bindings by at most 0.02 eV (17%), but that of S on a thinner slab of Cu(100) from 0.03 to 0.06 eV. For 40 guests on Cu and Ag that we chose for their sensitivity to the mesh, one 1.4 times as dense each way as our usual one moved the bindings by a median of 0.03 eV and by at most 0.05 eV, and those over 0.1 eV by 4 to 30%. On Al, a mesh 1.7 times as dense each way as our usual one moved them by up to 0.05 eV, which took that of Ag from 0.25 to 0.20 eV (20%). Relaxing in each method moved those of In and O on Cu, which have no spin, by under 0.01 eV (5%). In r²SCAN+rVV10 it lowered that of Mo in Cu, whose moment differs between methods, by 0.03 eV (19%). Randomly moved starts found no lower site in four cases.", "binding_to_the_step_eV": {"PBEsol": 0.19, "RPBE": 0.14, "LDA": 0.18}, "agreement": "The methods agree on its sign, and their range is 31% of their mean.", "energies_relative_to_that_in_the_terrace_eV": {"in the edge": {"PBEsol": -0.19, "RPBE": -0.14, "LDA": -0.18}, "in the foot": {"PBEsol": 0.05, "RPBE": 0.08, "LDA": -0.05}, "added against the step": {"PBEsol": 0.16, "RPBE": 0.18, "LDA": 0.22}, "added on the terrace": {"PBEsol": 0.94, "RPBE": 0.81, "LDA": 1.06}}, "lowest_at_the_step": {"PBEsol": "in the edge", "RPBE": "in the edge", "LDA": "in the edge"}, "check_of_the_k_mesh": "On the relaxations' mesh, which is about 1.5 times as coarse each way, PBEsol's binding changes by -2 meV (1%), and its energies relative to the terrace by up to 13 meV. The values' own mesh usually errs by much less.", "log10_of_the_ratio_of_the_best_step_site's_occupancy_to_the_best_terrace_site's": {"25 °C": {"PBEsol": 3.3, "RPBE": 2.4, "LDA": 3.0}, "200 °C": {"PBEsol": 2.1, "RPBE": 1.5, "LDA": 1.9}, "400 °C": {"PBEsol": 1.5, "RPBE": 1.1, "LDA": 1.3}}, "change_in_the_step's_energy_at_this_coverage_meV_per_ang": {"PBEsol": -24, "RPBE": -17, "LDA": -22}, "clean_step_energy_from_thicker_slabs_meV_per_ang": {"PBEsol": 195, "RPBE": 148, "LDA": 209}, "sites": [{"site": 1, "place": "in the terrace", "nearest_atoms": "3 Rh beneath the surface at 2.65 to 2.67 Å and 6 Rh of the terrace at 2.65 to 2.67 Å", "above_the_terrace's_plane_ang": 0.0, "energy_relative_to_that_in_the_terrace_eV": {"PBEsol": 0.0, "RPBE": 0.0, "LDA": 0.0}, "change_in_the_work_function_eV": {"PBEsol": -0.04}, "moment_muB": {"PBEsol": 3.5, "RPBE": 3.7, "LDA": 3.2}, "neighbours_from_the_guest_ang": ["Rh 1.33 -2.29 -0.05", "Rh -1.33 -2.29 -0.05", "Rh 1.32 0.76 -2.17", "Rh -1.32 0.76 -2.17", "Rh 2.66 -0.01 -0.06", "Rh -2.66 -0.01 -0.06", "Rh 0.00 -1.54 -2.18", "Rh 1.33 2.32 -0.07", "Rh -1.33 2.32 -0.07"]}, {"site": 2, "place": "in the edge", "nearest_atoms": "1 Rh beneath the surface at 2.57 Å, 2 Rh of the foot at 2.59 Å, 2 Rh of the terrace at 2.63 Å and 2 Rh of the edge at 2.68 Å", "beyond_the_edge_ang": -0.08, "above_the_edge_ang": -0.09, "energy_relative_to_that_in_the_terrace_eV": {"PBEsol": -0.19, "RPBE": -0.14, "LDA": -0.18}, "change_in_the_work_function_eV": {"PBEsol": -0.09}, "moment_muB": {"PBEsol": 3.6, "RPBE": 3.8, "LDA": 3.4}, "neighbours_from_the_guest_ang": ["Rh 0.00 -1.47 -2.11", "Rh -1.32 0.88 -2.04", "Rh 1.32 0.88 -2.04", "Rh -1.33 -2.26 0.02", "Rh 1.33 -2.26 0.02", "Rh 2.68 -0.03 -0.01", "Rh -2.68 -0.03 -0.01"]}, {"site": 3, "place": "in the foot", "nearest_atoms": "2 Rh of the edge at 2.56 Å, 2 Rh of the terrace at 2.63 Å, 5 Rh beneath the surface at 2.66 to 2.72 Å and 2 Rh of the foot at 2.66 Å", "beyond_the_edge_ang": 0.8, "above_the_edge_ang": -2.14, "energy_relative_to_that_in_the_terrace_eV": {"PBEsol": 0.05, "RPBE": 0.08, "LDA": -0.05}, "change_in_the_work_function_eV": {"PBEsol": -0.02}, "moment_muB": {"PBEsol": 3.0, "RPBE": 3.4, "LDA": 2.5}, "neighbours_from_the_guest_ang": ["Rh 1.30 -0.89 2.02", "Rh -1.30 -0.89 2.02", "Rh 1.32 2.28 -0.08", "Rh -1.32 2.28 -0.08", "Rh 1.32 0.70 -2.19", "Rh 2.66 0.01 -0.01", "Rh -1.32 0.70 -2.19", "Rh -2.66 0.01 -0.01", "Rh 1.32 -2.34 -0.07", "Rh -1.32 -2.34 -0.07", "Rh 0.00 -1.59 -2.21"]}, {"site": 4, "place": "added against the step", "nearest_atoms": "1 Rh of the foot at 2.47 Å, 2 Rh of the terrace at 2.57 Å and 2 Rh of the edge at 2.63 Å", "beyond_the_edge_ang": 2.19, "above_the_edge_ang": -0.19, "energy_relative_to_that_in_the_terrace_eV": {"PBEsol": 0.16, "RPBE": 0.18, "LDA": 0.22}, "change_in_the_work_function_eV": {"PBEsol": -0.19}, "moment_muB": {"PBEsol": 3.8, "RPBE": 4.0, "LDA": 3.6}, "neighbours_from_the_guest_ang": ["Rh 0.00 -1.43 -2.01", "Rh -1.34 0.91 -1.99", "Rh 1.34 0.91 -1.99", "Rh -1.34 -2.26 0.10", "Rh 1.34 -2.26 0.10"]}, {"site": 5, "place": "added on the terrace, in an hcp hollow", "nearest_atoms": "3 Rh of the terrace at 2.45 Å", "above_the_terrace's_plane_ang": 1.81, "energy_relative_to_that_in_the_terrace_eV": {"PBEsol": 0.94, "RPBE": 0.81, "LDA": 1.06}, "change_in_the_work_function_eV": {"PBEsol": -0.56}, "moment_muB": {"PBEsol": 3.9, "RPBE": 4.0, "LDA": 3.8}, "neighbours_from_the_guest_ang": ["Rh -1.39 -0.80 -1.84", "Rh 1.39 -0.80 -1.84", "Rh 0.00 1.60 -1.85"]}, {"site": 6, "place": "added on the terrace, in an fcc hollow", "nearest_atoms": "3 Rh of the terrace at 2.46 Å", "above_the_terrace's_plane_ang": 1.85, "energy_above_this_place's_lowest_in_the_relaxations_eV": {"PBEsol": 0.06}, "moment_muB": {"PBEsol": 4.0}}], "clean_slab_in_PBEsol": {"work_function_eV": 5.08, "atom_of_the_terrace": {"neighbours_within_3.2_ang": 9, "filled_d_states'_centre_relative_to_the_Fermi_level_eV": -2.54}, "atom_of_the_foot": {"neighbours_within_3.2_ang": 11, "filled_d_states'_centre_relative_to_the_Fermi_level_eV": -2.91}, "atom_of_the_edge": {"neighbours_within_3.2_ang": 7, "filled_d_states'_centre_relative_to_the_Fermi_level_eV": -2.35}}, "bulk_lattices_ang": {"PBEsol": {"a": 3.774}, "RPBE": {"a": 3.848}, "LDA": {"a": 3.754}}, "doubts": ["Some of these results are doubtful; see the notes after them."], "notes_on_the_results": {"doubts": ["The single points leave forces of up to 0.43 eV/Å in LDA, so relaxing further in that method would change the energy more than usual."]}, "run_times": ["PBEsol fit of a bulk lattice, in VASP (1 atoms): 28 s on 16 vCPUs (Intel Xeon).", "RPBE fit of a bulk lattice, in VASP (1 atoms): 28 s on 16 vCPUs (AMD EPYC).", "LDA fit of a bulk lattice, in VASP (1 atoms): 46 s on 16 vCPUs (AMD EPYC).", "PBEsol relaxation of a slab, in VASP (27 atoms): 753 s on 16 vCPUs (AMD EPYC).", "PBEsol relaxation of a slab, in VASP, 6 runs (81 to 82 atoms): 1,120 to 3,780 s each on 32 vCPUs (AMD EPYC, Intel Xeon).", "PBEsol single point of a slab, in VASP, 7 runs (81 to 82 atoms): 611 to 2,584 s each on 32 vCPUs (AMD EPYC, Intel Xeon).", "RPBE single point of a slab, in VASP, 5 runs (81 to 82 atoms): 2,396 to 3,244 s each on 32 vCPUs (AMD EPYC).", "LDA single point of a slab, in VASP, 5 runs (81 to 82 atoms): 1,230 to 3,019 s each on 32 vCPUs (AMD EPYC)."]}